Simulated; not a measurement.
{"formula": "Ca2YPt7P3", "space_group": "I-4m2", "property": "Bader charges", "method": {"name": "r²SCAN, with Bader's analysis of the density", "program": "our DFT code", "known_error": "In our tests on over 100 crystals, our DFT code's and VASP's mean charges of an element differed by 0.01 e in the median, and by about 0.3 e at most, in perchlorates, where our DFT code's match a calculation with all the electrons."}, "notes": ["Sites are numbered by element in the order of the structure's list, and are given only where an element's atoms differ by 0.05 e or more.", "A Bader charge is not an oxidation state: in a salt it's usually smaller, and in an alloy it also counts how the atoms share the space.", "Our own script averages the atoms' charges, and gives any maximum of the density on a bond between two like atoms of a non-metal or metalloid to those atoms.", "Electrons between the atoms, as in an electride, count as an atom's unless the density has a maximum there.", "The values leave out spin–orbit coupling."], "values": {"mean_charges_e": {"Ca": 1.45, "Y": 1.82, "Pt": -0.62, "P": -0.12}, "charges_of_unlike_sites_e": {"Pt1": -0.73, "Pt2": -0.76, "Pt3": -0.53, "Pt4": -0.53, "P1": -0.28, "P2": -0.04}, "mean_basin_volumes_Å3": {"Ca": 12.4, "Y": 12.3, "Pt": 20.8, "P": 15.1}}, "structure": {"cell": {"a": 4.085, "c": 27.319}, "sites": [["Ca", "4e", 0, 0, 0.1688], ["Y", "2a", 0, 0, 0], ["Pt", "2b", 0, 0, 0.5], ["Pt", "4e", 0, 0, 0.2914], ["Pt", "4f", 0, 0.5, 0.0769], ["Pt", "4f", 0, 0.5, 0.5782], ["P", "2c", 0, 0.5, 0.25], ["P", "4e", 0, 0, 0.375]], "relaxed_in": "r²SCAN", "starting_structure": "a guess, made by putting other elements into another crystal's structure, and relaxing or resizing it with learned potentials"}, "ground_state": {"method": "r²SCAN", "program": "our DFT code", "energy_above_hull_meV_per_atom": 0, "magnetic_order": "none"}, "run_times": {"this_property": ["Our DFT code, r²SCAN single point with Bader charges (13 atoms, 400 k-points): 53 s on 4 vCPUs (AMD EPYC)."]}}